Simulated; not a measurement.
{"material": "C2/m As₂Te₃(100) on I4/mmm SnF₄(001)", "family": "junctions of semiconductors and insulators", "design": {"substrate": "SnF4", "film": "As2Te3", "fit": 1}, "method": "One abrupt interface between two stoichiometric slabs in vacuum, at 0 K, with the film strained to the substrate. Indices are on the axes of each space group's standard setting. Each crystal was relaxed beforehand in r²SCAN+rVV10 in VASP. The learned potential PET-MAD ranked its faces and endings, and with D3 chose the arrangement, and but for magnetic metals and some other magnets set the film's thinning and inner displacements and each slab's far face, which DFT holds as they are. r²SCAN+rVV10 in our DFT code (PAW, 480 eV, dipole correction) relaxed up to 6 Å on each side of the interface, and the same atoms of each slab alone, for up to three pairs of endings. The values are those of the pair with the highest work of separation less the cost of its two cuts, which is the potential's less what the bare slabs gain in DFT. Band edges are those of the unstrained bulk crystals in HSE06, plus any spin–orbit shift from r²SCAN in VASP, lined up by the atoms' potentials in each slab's middle, and followed to the interface along any field there.", "check_against_measurements": {"summary": "The valence offsets were compared with published measurements on 103 pairs, whatever face was measured, and the conduction offsets on 40, many of them derived from measured gaps. They were 0.91 and 0.93 eV off (root mean square). Half of the valence offsets were within 0.38 eV, but 19 missed by over 1 eV, and the worst by 3.9 eV. Sorted afterwards, those with a face that is said to be made neutral by a partly filled plane, or with a warning of a field, did no better than predicting no change, and those with a gap of over 6 eV were about 1.2 eV off. The work and the dipole are unchecked. About a fifth of the library was added after this comparison: most of its magnets, ordered alloys and semimetals, every crystal of over 24 atoms, and those with Pr, Nd or a noble gas.", "properties": {"valence offset": {"bar": "missed, with a mean error in a change of 0.92 eV, against a bar of 0.35 and 1.76 for predicting no change", "least_change_taken_as_resolved": "0.95 eV"}, "conduction offset": {"bar": "missed, with a mean error in a change of 0.70 eV, against a bar of 0.35 and 1.42 for predicting no change", "least_change_taken_as_resolved": "0.95 eV"}}}, "known_limit": "Our DFT code often warns that a k-mesh, which is shifted off Γ, lacks the crystal's symmetry. For 107 bulk crystals with that warning, the HSE06 gaps were within 0.1 eV of VASP's. Its effect on the slabs is untested.", "warnings": ["Spin–orbit coupling may close or invert As₂Te₃'s gap, which these edges don't allow for, so they may be out by a few tenths of an eV.", "Nothing tests how far the two crystals would react in time, or whether this interface could be grown. Other faces, endings or oxygen contents can give very different values."], "caution": "Some of these results are doubtful; see the notes after them.", "substrate": {"formula": "SnF4", "space_group": "I4/mmm", "lattice_lengths_A": [4.065, 4.065, 7.606], "face": "(001)", "cells_in_the_ending": 1, "outer_planes_before_relaxing": "F, SnF₂ at 1.9 Å", "on_the_relaxed_bare_face": "each element's outermost atom lies at a depth of 0.0 Å for F and 1.9 Å for Sn", "hse06_gap_eV": 5.54, "r2scan_rvv10_gap_without_spin_orbit_coupling_eV": 4.07, "spin_orbit_coupling_included": true, "bare_ionisation_energy_eV": 12.5, "bare_electron_affinity_eV": 6.96}, "film": {"formula": "As2Te3", "space_group": "C2/m", "lattice_lengths_A": [14.653, 4.022, 10.022], "face": "(100)", "cells_in_the_ending": 1, "outer_planes_before_relaxing": "Te, AsTe at 1.3 Å, AsTe at 2.6 Å", "on_the_relaxed_bare_face": "each element's outermost atom lies at a depth of 0.0 Å for Te and 1.2 Å for As", "note": "The lattice lengths are the unstrained crystal's, and the bare levels the strained film's.", "hse06_gap_eV": 0.67, "r2scan_rvv10_gap_without_spin_orbit_coupling_eV": 0.57, "spin_orbit_coupling_included": true, "bare_ionisation_energy_eV": 4.88, "bare_electron_affinity_eV": 4.21}, "fit": "2 cells of As₂Te₃(100) on 5 of SnF₄(001), with [010] along [100], in 82.6 Å² and 205 atoms; the film is strained by +1.4% and +1.1% in the plane and −0.3% along its normal", "values": {"valence_offset_eV": 5.5, "conduction_offset_eV": 0.62, "work_of_separation_J_per_m2": 0.22, "shortest_distance_across_A": 3.06, "interface_dipole_eV": -2.12, "alignment": "staggered (type II), with the lower conduction edge in SnF₄ and the higher valence edge in As₂Te₃"}, "standard_errors": {"valence_offset_eV": 0.2, "conduction_offset_eV": 0.2, "interface_dipole_eV": 0.2}, "definitions": {"valence_offset_eV": "The film's valence edge less the substrate's.", "conduction_offset_eV": "The film's conduction edge less the substrate's.", "work_of_separation_J_per_m2": "The energy to part the interface into two relaxed slabs, with the film still strained.", "shortest_distance_across_A": "The shortest distance between an atom of the substrate and one of the film.", "interface_dipole_eV": "How far joining raises the film's levels against the substrate's, from where a common vacuum level puts them.", "standard_errors": "Rough allowances for tied endings, a field in a slab, charge in r²SCAN's bands or a semimetal's gap on the k-mesh. They aren't statistical, and leave out the method's own error."}, "search": ["the learned potential PET-MAD, with D3's dispersion, relaxed 32 placings, and has a work of separation of 0.43 J/m² for this one", "SnF₄ ends, before relaxing and in one cell of its face, in F, SnF₂ at 1.9 Å", "As₂Te₃ ends, before relaxing and in one cell of its face, in Te, AsTe at 1.3 Å, AsTe at 2.6 Å"], "other_endings": [], "bonding": "shortest distance across 3.06 Å (As–F, the film's atom first); contacts within 1.17 times their covalent radii and 0.7 Å of both atoms' shortest: none", "structure": {"cell_A": [[4.065, 0.0, 0.0], [0.0, 20.323, 0.0], [0.0, 0.0, 64.0]], "symbols": "F Sn F F F F Sn F F F F Sn F F F F Sn F F F F Sn F F F F Sn F F F F Sn F F F F Sn F F F F Sn F F F F Sn F F F F Sn F F F F Sn F F F F Sn F F F F Sn F F F F Sn F F F F Sn F F F F Sn F F F F Sn F F F F Sn F F F F Sn F F F F Sn F F F F Sn F F F F Sn F F F F Sn F F F F Sn F F F Te As Te As Te Te As Te As Te Te As Te As Te Te As Te As Te Te As Te As Te Te As Te As Te Te As Te As Te Te As Te As Te Te As Te As Te Te As Te As Te Te As Te As Te Te As Te As Te Te As Te As Te Te As Te As Te Te As Te As Te Te As Te As Te", "substrate_atoms": 125, "positions_from_the_learned_potential_A": [[4.05, 0.0, 7.44], [4.06, 20.32, 9.32], [4.06, 2.03, 9.3], [2.03, 20.32, 9.31], [4.06, 4.07, 11.21], [2.03, 2.03, 11.34], [2.03, 2.03, 13.23], [2.03, 0.0, 13.23], [0.0, 2.03, 13.23], [2.03, 2.03, 15.13], [0.0, 0.0, 15.14], [0.0, 0.0, 17.04], [0.0, 2.03, 17.04], [2.03, 0.0, 17.04], [4.06, 4.06, 18.94], [2.03, 2.03, 18.94], [2.03, 2.03, 20.84], [2.03, 0.0, 20.84], [0.0, 2.03, 20.84], [2.03, 2.02, 22.76], [0.0, 20.31, 22.68], [0.01, 0.03, 24.55], [0.0, 2.05, 24.69], [2.04, 20.31, 24.71], [0.01, 4.09, 26.55], [4.05, 4.07, 7.44], [4.06, 4.06, 9.32], [4.06, 6.09, 9.3], [2.03, 4.06, 9.31], [4.06, 8.13, 11.21], [2.03, 6.1, 11.34], [2.03, 6.1, 13.23], [2.03, 4.06, 13.23], [0.0, 6.1, 13.23], [2.03, 6.1, 15.13], [0.0, 4.06, 15.14], [0.0, 4.06, 17.04], [0.0, 6.1, 17.04], [2.03, 4.06, 17.04], [4.06, 8.13, 18.94], [2.03, 6.1, 18.94], [2.03, 6.1, 20.84], [2.03, 4.06, 20.84], [0.0, 6.1, 20.84], [2.03, 6.12, 22.76], [0.0, 4.08, 22.77], [0.01, 4.08, 24.65], [0.01, 6.11, 24.71], [2.04, 4.07, 24.75], [0.01, 8.04, 26.51], [4.05, 8.13, 7.44], [4.06, 8.13, 9.32], [4.06, 10.16, 9.3], [2.03, 8.13, 9.31], [4.06, 12.2, 11.21], [2.03, 10.16, 11.34], [2.03, 10.16, 13.23], [2.03, 8.13, 13.23], [0.0, 10.16, 13.23], [2.03, 10.16, 15.13], [0.0, 8.13, 15.14], [0.0, 8.13, 17.04], [0.0, 10.16, 17.04], [2.03, 8.13, 17.04], [4.06, 12.19, 18.94], [2.03, 10.16, 18.94], [2.03, 10.16, 20.84], [2.03, 8.13, 20.84], [0.0, 10.16, 20.84], [2.03, 10.16, 22.76], [0.0, 8.16, 22.72], [0.01, 8.13, 24.59], [0.01, 10.16, 24.83], [2.04, 8.16, 24.75], [0.01, 12.15, 26.65], [4.05, 12.19, 7.44], [4.06, 12.19, 9.32], [4.06, 14.22, 9.3], [2.03, 12.19, 9.31], [4.06, 16.26, 11.21], [2.03, 14.23, 11.34], [2.03, 14.23, 13.23], [2.03, 12.19, 13.23], [0.0, 14.23, 13.23], [2.03, 14.23, 15.13], [0.0, 12.19, 15.14], [0.0, 12.19, 17.04], [0.0, 14.23, 17.04], [2.03, 12.19, 17.04], [4.06, 16.26, 18.94], [2.03, 14.23, 18.94], [2.03, 14.23, 20.84], [2.03, 12.19, 20.84], [0.0, 14.23, 20.84], [2.03, 14.23, 22.76], [0.0, 12.21, 22.86], [0.01, 12.2, 24.74], [0.01, 14.24, 24.87], [2.04, 12.2, 24.85], [0.01, 16.37, 26.59], [4.05, 16.26, 7.44], [4.06, 16.26, 9.32], [4.06, 18.29, 9.3], [2.03, 16.26, 9.31], [4.06, 0.0, 11.21], [2.03, 18.29, 11.34], [2.03, 18.29, 13.23], [2.03, 16.26, 13.23], [0.0, 18.29, 13.23], [2.03, 18.29, 15.13], [0.0, 16.26, 15.14], [0.0, 16.26, 17.04], [0.0, 18.29, 17.04], [2.03, 16.26, 17.04], [4.06, 20.32, 18.94], [2.03, 18.29, 18.94], [2.03, 18.29, 20.84], [2.03, 16.26, 20.84], [0.0, 18.29, 20.84], [2.03, 18.29, 22.76], [0.0, 16.24, 22.8], [0.01, 16.28, 24.68], [0.01, 18.33, 24.76], [2.04, 16.26, 24.8], [0.01, 0.11, 26.46], [2.05, 1.21, 56.56], [0.02, 20.17, 55.37], [0.01, 4.51, 55.15], [2.04, 2.87, 54.02], [2.05, 17.78, 53.77], [0.01, 0.98, 53.01], [0.01, 5.79, 52.72], [2.05, 4.13, 51.59], [2.05, 19.03, 51.46], [0.02, 17.69, 50.24], [0.02, 1.67, 49.27], [2.05, 0.33, 48.05], [2.05, 5.07, 47.87], [0.02, 3.42, 46.77], [0.02, 18.41, 46.51], [2.05, 1.53, 45.72], [2.05, 6.37, 45.45], [0.02, 4.72, 44.35], [0.02, 19.63, 44.18], [2.05, 18.29, 42.95], [2.05, 2.27, 41.99], [0.02, 0.93, 40.77], [0.02, 5.67, 40.58], [2.05, 4.02, 39.48], [2.05, 19.01, 39.23], [0.02, 2.13, 38.43], [0.02, 17.14, 38.17], [2.05, 5.32, 37.06], [2.05, 20.23, 36.89], [0.02, 18.89, 35.67], [0.02, 2.87, 34.7], [2.06, 1.59, 33.4], [2.05, 6.32, 33.31], [0.01, 4.7, 32.15], [0.02, 19.61, 31.93], [2.05, 2.85, 31.11], [2.04, 17.69, 30.98], [0.01, 5.99, 29.74], [0.02, 0.27, 29.49], [2.05, 19.12, 28.47], [2.05, 11.37, 56.56], [0.02, 10.01, 55.37], [0.01, 14.67, 55.15], [2.04, 13.03, 54.02], [2.05, 7.62, 53.77], [0.01, 11.14, 53.01], [0.01, 15.95, 52.72], [2.05, 14.3, 51.59], [2.05, 8.86, 51.46], [0.02, 7.53, 50.24], [0.02, 11.83, 49.27], [2.05, 10.49, 48.05], [2.05, 15.24, 47.87], [0.02, 13.58, 46.77], [0.02, 8.25, 46.51], [2.05, 11.7, 45.72], [2.05, 16.54, 45.45], [0.02, 14.88, 44.35], [0.02, 9.46, 44.18], [2.05, 8.13, 42.95], [2.05, 12.43, 41.99], [0.02, 11.09, 40.77], [0.02, 15.84, 40.58], [2.05, 14.18, 39.48], [2.05, 8.85, 39.23], [0.02, 12.3, 38.43], [0.02, 6.97, 38.17], [2.05, 15.48, 37.06], [2.05, 10.06, 36.89], [0.02, 8.73, 35.67], [0.02, 13.03, 34.7], [2.06, 11.71, 33.42], [2.05, 16.41, 33.47], [0.02, 14.83, 32.29], [0.02, 9.52, 31.9], [2.05, 13.04, 31.17], [2.04, 7.65, 30.87], [0.02, 16.07, 29.84], [0.02, 10.72, 29.53], [2.05, 9.36, 28.39]], "relaxed_positions_A": [[4.05, 0.0, 7.44], [4.06, 20.32, 9.32], [4.06, 2.03, 9.3], [2.03, 20.32, 9.31], [4.06, 4.07, 11.21], [2.03, 2.03, 11.34], [2.03, 2.03, 13.23], [2.03, 0.0, 13.23], [0.0, 2.03, 13.23], [2.03, 2.03, 15.13], [0.0, 0.0, 15.14], [0.0, 0.0, 17.04], [0.0, 2.03, 17.04], [2.03, 0.0, 17.04], [4.06, 4.06, 18.94], [2.03, 2.03, 18.94], [2.03, 2.03, 20.84], [2.03, 0.0, 20.84], [0.0, 2.03, 20.84], [2.03, 2.02, 22.74], [0.0, 20.31, 22.68], [0.01, 0.02, 24.56], [0.0, 2.05, 24.64], [2.04, 20.32, 24.66], [0.0, 4.07, 26.52], [4.05, 4.07, 7.44], [4.06, 4.06, 9.32], [4.06, 6.09, 9.3], [2.03, 4.06, 9.31], [4.06, 8.13, 11.21], [2.03, 6.1, 11.34], [2.03, 6.1, 13.23], [2.03, 4.06, 13.23], [0.0, 6.1, 13.23], [2.03, 6.1, 15.13], [0.0, 4.06, 15.14], [0.0, 4.06, 17.04], [0.0, 6.1, 17.04], [2.03, 4.06, 17.04], [4.06, 8.13, 18.94], [2.03, 6.1, 18.94], [2.03, 6.1, 20.84], [2.03, 4.06, 20.84], [0.0, 6.1, 20.84], [2.03, 6.12, 22.74], [0.0, 4.08, 22.74], [0.0, 4.08, 24.63], [0.0, 6.1, 24.65], [2.04, 4.08, 24.7], [0.01, 8.0, 26.51], [4.05, 8.13, 7.44], [4.06, 8.13, 9.32], [4.06, 10.16, 9.3], [2.03, 8.13, 9.31], [4.06, 12.2, 11.21], [2.03, 10.16, 11.34], [2.03, 10.16, 13.23], [2.03, 8.13, 13.23], [0.0, 10.16, 13.23], [2.03, 10.16, 15.13], [0.0, 8.13, 15.14], [0.0, 8.13, 17.04], [0.0, 10.16, 17.04], [2.03, 8.13, 17.04], [4.06, 12.19, 18.94], [2.03, 10.16, 18.94], [2.03, 10.16, 20.84], [2.03, 8.13, 20.84], [0.0, 10.16, 20.84], [2.03, 10.16, 22.74], [0.0, 8.17, 22.73], [0.01, 8.13, 24.62], [0.01, 10.16, 24.79], [2.04, 8.15, 24.71], [0.0, 12.18, 26.63], [4.05, 12.19, 7.44], [4.06, 12.19, 9.32], [4.06, 14.22, 9.3], [2.03, 12.19, 9.31], [4.06, 16.26, 11.21], [2.03, 14.23, 11.34], [2.03, 14.23, 13.23], [2.03, 12.19, 13.23], [0.0, 14.23, 13.23], [2.03, 14.23, 15.13], [0.0, 12.19, 15.14], [0.0, 12.19, 17.04], [0.0, 14.23, 17.04], [2.03, 12.19, 17.04], [4.06, 16.26, 18.94], [2.03, 14.23, 18.94], [2.03, 14.23, 20.84], [2.03, 12.19, 20.84], [0.0, 14.23, 20.84], [2.03, 14.23, 22.74], [0.0, 12.2, 22.85], [0.0, 12.2, 24.73], [0.0, 14.24, 24.81], [2.04, 12.2, 24.8], [0.01, 16.35, 26.57], [4.05, 16.26, 7.44], [4.06, 16.26, 9.32], [4.06, 18.29, 9.3], [2.03, 16.26, 9.31], [4.06, 0.0, 11.21], [2.03, 18.29, 11.34], [2.03, 18.29, 13.23], [2.03, 16.26, 13.23], [0.0, 18.29, 13.23], [2.03, 18.29, 15.13], [0.0, 16.26, 15.14], [0.0, 16.26, 17.04], [0.0, 18.29, 17.04], [2.03, 16.26, 17.04], [4.06, 20.32, 18.94], [2.03, 18.29, 18.94], [2.03, 18.29, 20.84], [2.03, 16.26, 20.84], [0.0, 18.29, 20.84], [2.03, 18.28, 22.74], [0.0, 16.26, 22.79], [0.0, 16.28, 24.68], [0.0, 18.32, 24.72], [2.04, 16.26, 24.75], [0.01, 0.12, 26.46], [2.05, 1.24, 56.55], [0.02, 20.21, 55.36], [0.01, 4.54, 55.14], [2.04, 2.9, 54.0], [2.04, 17.81, 53.76], [0.01, 1.01, 53.0], [0.01, 5.82, 52.71], [2.04, 4.17, 51.58], [2.05, 19.06, 51.45], [0.01, 17.73, 50.22], [0.02, 1.7, 49.26], [2.05, 0.36, 48.04], [2.05, 5.11, 47.86], [0.01, 3.45, 46.76], [0.01, 18.44, 46.5], [2.04, 1.57, 45.71], [2.05, 6.41, 45.44], [0.01, 4.75, 44.33], [0.01, 19.66, 44.16], [2.05, 18.33, 42.94], [2.05, 2.3, 41.97], [0.02, 0.96, 40.75], [0.01, 5.71, 40.57], [2.04, 4.05, 39.47], [2.05, 19.04, 39.21], [0.01, 2.17, 38.42], [0.01, 17.17, 38.15], [2.05, 5.35, 37.05], [2.05, 20.26, 36.88], [0.01, 18.93, 35.66], [0.02, 2.9, 34.69], [2.05, 1.58, 33.41], [2.05, 6.33, 33.28], [0.02, 4.69, 32.15], [0.02, 19.6, 31.93], [2.05, 2.84, 31.11], [2.05, 17.7, 30.97], [0.02, 6.0, 29.75], [0.01, 0.27, 29.52], [2.04, 19.11, 28.47], [2.05, 11.4, 56.55], [0.02, 10.04, 55.36], [0.01, 14.7, 55.14], [2.04, 13.07, 54.0], [2.04, 7.65, 53.76], [0.01, 11.18, 53.0], [0.01, 15.98, 52.71], [2.04, 14.33, 51.58], [2.05, 8.9, 51.45], [0.01, 7.56, 50.22], [0.02, 11.86, 49.26], [2.05, 10.53, 48.04], [2.05, 15.27, 47.86], [0.01, 13.61, 46.76], [0.01, 8.28, 46.5], [2.04, 11.73, 45.71], [2.05, 16.57, 45.44], [0.01, 14.91, 44.33], [0.01, 9.5, 44.16], [2.05, 8.16, 42.94], [2.05, 12.46, 41.97], [0.02, 11.13, 40.75], [0.01, 15.87, 40.57], [2.04, 14.21, 39.47], [2.05, 8.88, 39.21], [0.01, 12.33, 38.42], [0.01, 7.01, 38.15], [2.05, 15.51, 37.05], [2.05, 10.1, 36.88], [0.01, 8.77, 35.66], [0.02, 13.06, 34.69], [2.05, 11.71, 33.44], [2.05, 16.4, 33.44], [0.02, 14.81, 32.28], [0.02, 9.5, 31.92], [2.05, 13.02, 31.17], [2.05, 7.64, 30.87], [0.01, 16.1, 29.84], [0.02, 10.72, 29.59], [2.05, 9.37, 28.41]], "largest_force_eV_per_A": 0.046}, "notes_on_the_results": {"warnings": ["The slab of SnF₄ carries a field, by which its levels are put 0.13 eV lower at the interface than in its middle. The values are less sure for that.", "In r²SCAN's narrower gaps the two crystals' bands overlap, so charge that passes between them may make the offsets too small."]}, "run_times": ["structure search with the learned potential PET-MAD and D3 (205 atoms): 734 s on 16 vCPUs (AMD EPYC).", "r²SCAN+rVV10 potentials and edges of a bulk crystal in our DFT code, 2 runs (5 to 10 atoms): 5 to 6 s each on 16 vCPUs (AMD EPYC).", "HSE06 band edges of a bulk crystal in our DFT code, 2 runs (5 to 10 atoms): 6 to 19 s each on 16 vCPUs (AMD EPYC).", "r²SCAN+rVV10 relaxation of a slab in our DFT code, 3 runs (80 to 205 atoms): 270 to 988 s each on 16 vCPUs (AMD EPYC, Intel Xeon).", "r²SCAN+rVV10 single point of a slab in our DFT code (205 atoms): 288 s on 60 vCPUs (Intel Xeon).", "r²SCAN+rVV10 single point of a slab in our DFT code, 2 runs (80 to 125 atoms): 117 to 152 s each on 16 vCPUs (Intel Xeon)."]}